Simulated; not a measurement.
{"formula": "La6Ge2VS14", "space_group": "P3", "property": "effective masses", "method": {"name": "r²SCAN without spin–orbit coupling or phonons, as the bare bands' conductivity masses, averaged over each edge's carriers at 300 K", "program": "The DFT code and BoltzTraP2 26.3.1", "known_error": "We have no test on magnets or on bands as narrow as its holes', whose masses depend strongly on the functional, and whose real carriers often hop as small polarons."}, "notes": ["A carrier's mass is the harmonic mean over directions.", "The distance to the next band is the least at one k-point, among the states within 0.1 eV of the edge.", "The masses are averaged over magnetic domains.", "The moments are held in their order, which a real crystal may have lost at 300 K. Another order, even of nearly the same energy, can halve or double a heavy mass.", "Values are capped at 50 mₑ. A heavier mass is only rough, and the interpolation's noise can make it far too light.", "The remaining notes are on the crystal's structure and ground state.", "r²SCAN can choose the wrong magnetic order, or give one to a crystal that really has none."], "caution": "Some of these results are doubtful; see the notes after them.", "values": {"electron_mass_mₑ": 1.2, "electron_masses_by_direction_mₑ": {"in the ab plane": 1.8, "along c": 0.72}, "electron_density_of_states_mass_mₑ": 2.1, "effective_density_of_conduction_states_at_300_K_per_cm3": 7.4e+19, "distance_to_the_next_conduction_band_of_its_spin_eV": 0.05, "hole_mass_mₑ": "over 50", "hole_masses_by_direction_mₑ": {"in the ab plane": "over 50", "along c": 28}, "hole_density_of_states_mass_mₑ": 12, "effective_density_of_valence_states_at_300_K_per_cm3": 1.1e+21, "distance_to_the_next_valence_band_of_its_spin_eV": 0.07}, "structure": {"cell": {"a": 10.37, "c": 5.846}, "sites": [["La", "3d", 0.0219, 0.4592, 0], ["La", "3d", 0.3102, 0.2082, 0.5031], ["Ge", "1a", 0, 0, 0.9219], ["Ge", "1b", "1/3", "2/3", 0.4142], ["V", "1c", "2/3", "1/3", 0.2688], ["S", "1a", 0, 0, 0.2942], ["S", "1b", "1/3", "2/3", 0.7869], ["S", "3d", 0.0789, 0.2251, 0.7738], ["S", "3d", 0.1887, 0.7475, 0.2675], ["S", "3d", 0.4269, 0.2474, 0.0332], ["S", "3d", 0.5096, 0.0936, 0.5003]], "relaxed_in": "r²SCAN", "starting_structure": "a guess, made by putting other elements into another crystal's structure, and relaxing or resizing it with learned potentials"}, "ground_state": {"method": "r²SCAN", "program": "dft", "energy_above_hull_meV_per_atom": 0, "magnetic_order": "antiferromagnetic"}, "notes_on_the_results": {"notes": ["Holes: 140 mₑ in the ab plane and 28.5 along c, with a harmonic mean of 61. Their density-of-states mass, with all bands and valleys, is 12.3 mₑ. At the edge's own wavevector, the next band of its spin lies 0.12 eV lower. Among the states within 0.1 eV of the edge, that vertical distance falls to about 0.07 eV.", "The gap of these bands, 1.26 eV, is well under HSE06's, 2.22, but HSE06 can overstate the gaps of such compounds, so either may be the nearer.", "The magnetic cell is twice as large as the crystal's primitive cell. That folds the bands, so the next band can be the same one, brought from another wavevector.", "The remaining notes are on the crystal's structure and ground state.", "Without a U, the gap in r²SCAN of a compound with moments on an open d shell can be several times too narrow."]}, "run_times": {"this_property": ["r²SCAN single point with band energies, 9 runs (46 atoms, 64 k-points, spin-polarised): from 2.9 min (bands at 1 k-point) to 17 min (bands at 256 k-points) on 16 vCPUs (AMD EPYC), summing to 98 min.", "BoltzTraP2, band interpolation and Boltzmann transport (46 atoms, 18 bands, 518 irreducible k-points): 23 s on 4 vCPUs (AMD EPYC).", "Together these used 26 vCPU-hours."]}}